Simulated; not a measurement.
{"formula": "V4CrSi3", "space_group": "I4/mcm", "property": "magnetic ground state among collinear orders", "method": {"name": "r²SCAN", "program": "dft", "known_error": "On metals of V to Ni other than oxides and halides in our tests, it told rightly whether a magnet has a net moment or is an antiferromagnet in 82 of 96, made strong magnets' net moments 14% too large on average, and gave moments to 13 of 22 that have no magnetic order. Its competing phases and elements may have used any of our builds. Put on one zero, their energies agreed within 0.13 meV per atom in nine of ten, but about one magnetic run in fifty ended in another state."}, "notes": ["The moments are spins alone, and a site's is that within a sphere whose radius is about 0.4 of its atom's shortest bond.", "Plain r²SCAN's moments in the antiferromagnetic metals that we tested were about right where the measured ones are large, but 1 to 2 μB too high where those are about 2 μB or less. Plain r²SCAN also gives moments, small or large, to many metals that have no magnetic order."], "caution": "Some of these results are doubtful; see the notes after them.", "values": {"magnetic_order": "antiferromagnetic", "kind_of_order_is_decided_in_this_method": true, "net_moment_μB_per_formula_unit": 0.0, "site_moments_μB": {"Cr": [1.68, -1.68]}, "list_of_orders": [{"order": "the ground state's order (spins opposed in all of the Cr–Cr pairs at 2.33 Å and none at 6.56 Å)", "energy_meV_per_magnetic_atom": -66}, {"order": "spins opposed in all of the Cr–Cr pairs at 2.33 Å and all at 6.56 Å", "energy_meV_per_magnetic_atom": -50}, {"order": "parallel spins (0.4 μB on Cr)", "energy_meV_per_magnetic_atom": 0}, {"order": "spins opposed in none of the Cr–Cr pairs at 2.33 Å and all at 6.56 Å (0.3 μB on Cr)", "energy_meV_per_magnetic_atom": 2.8}]}, "structure": {"cell": {"a": 9.312, "c": 4.678}, "sites": [["V", "16k", 0.0765, 0.2238, 0], ["Cr", "4b", 0, 0.5, 0.25], ["Si", "4a", 0, 0, 0.25], ["Si", "8h", 0.1641, 0.6641, 0]], "relaxed_in": "r²SCAN", "starting_structure": "a guess, made by putting other elements into another crystal's structure, and relaxing or resizing it with learned potentials"}, "ground_state": {"method": "r²SCAN", "program": "dft", "energy_above_hull_meV_per_atom": 0}, "notes_on_the_results": {"notes": ["By their coarse meshes of k-points, the list's energies can be several meV off.", "Spins are opposed in all of the Cr–Cr pairs at 2.34 Å. The spins form alternating (001) layers, 2.3 Å apart.", "This is the lowest state found from 18 collinear starts. The list's distances and energies, per Cr, are from rougher runs with fewer k-points, on the structure relaxed from parallel spins. With the two compared states relaxed and with the full k-points, this state lies 77 meV per Cr below parallel spins. The list leaves out further states, from +5.5 up."]}}